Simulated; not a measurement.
{"series": "Ordered monolayers: R = 1H,1H,2H,2H-perfluorodecyl; bare Cu(110); 2.79 molecules per nm²", "what_changes": "the head", "about": "These values are gathered from the members' own records, and the series may have further members that aren't given here. A pair of members is compared in the methods that have both. The methods disagree on it if two put it in opposite orders, each by more than any stated margin, and it's otherwise too close to tell if one is within that margin. Signs are counted likewise. A percentage is null where the mean size is within the margin. Agreement between methods doesn't show that they're right.", "quantities": [{"quantity": "the energy of the equation, per molecule, in eV", "methods_and_checks": ["Plane-wave PAW DFT in VASP 6.6.1, at 0 K with no vibrations. rev-vdW-DF2 relaxed the structures, and r²SCAN+rVV10, optB88-vdW and BEEF-vdW are single points on those. This slab is thin: in single points with six more planes, two layers bound about 0.05 eV (2 to 5%) more weakly, and their changes of work function were up to 0.1 eV more negative, which is a third of the smaller. These calculations missed our marks against measured monolayers, as their changes of work function are off by 69 to 87%, mostly too negative, and their energies are unchecked. A second, harder search of 55 random layers found a packing over 0.1 eV lower for 3 of them, by up to 0.3 eV (16%). It moved their changes of work function, which depend strongly on the packing, by about 0.14 eV (12%) on average, and by up to 1.6 eV."], "members": [{"member": "R–COOH → RCOO* + ½ H₂", "rev-vdW-DF2": -1.71, "r²SCAN+rVV10": -2.21, "optB88-vdW": -2.28, "BEEF-vdW": -1.59}, {"member": "R–NH₂ → RNH₂*", "rev-vdW-DF2": -1.54, "r²SCAN+rVV10": -1.93, "optB88-vdW": -2.04, "BEEF-vdW": -1.32}, {"member": "R–PO(OH)₂ → RPO₃H* + ½ H₂", "rev-vdW-DF2": -2.5, "r²SCAN+rVV10": -3.06, "optB88-vdW": -3.07, "BEEF-vdW": -2.24}, {"member": "R–SH → RS* + ½ H₂", "rev-vdW-DF2": -2.18, "r²SCAN+rVV10": -2.65, "optB88-vdW": -2.62, "BEEF-vdW": -1.98}], "agreement": {"margin": 0.1, "all methods": {"on_each_member's_sign": {"agree": 4, "disagree": 0}, "on_each_pair's_order": {"agree": 6, "disagree": 0}}, "r²SCAN+rVV10 against rev-vdW-DF2": {"on_each_member's_sign": {"agree": 4, "disagree": 0}, "on_each_pair's_order": {"agree": 6, "disagree": 0}, "mean_difference": -0.48, "mean_absolute_difference_as_percent_of_the_mean_size": 24.2, "mean_absolute_difference_in_changes_between_members_as_percent_of_their_mean_size": 16.1}, "optB88-vdW against rev-vdW-DF2": {"on_each_member's_sign": {"agree": 4, "disagree": 0}, "on_each_pair's_order": {"agree": 6, "disagree": 0}, "mean_difference": -0.52, "mean_absolute_difference_as_percent_of_the_mean_size": 26.2, "mean_absolute_difference_in_changes_between_members_as_percent_of_their_mean_size": 13.7}, "BEEF-vdW against rev-vdW-DF2": {"on_each_member's_sign": {"agree": 4, "disagree": 0}, "on_each_pair's_order": {"agree": 6, "disagree": 0}, "mean_difference": 0.2, "mean_absolute_difference_as_percent_of_the_mean_size": 10.1, "mean_absolute_difference_in_changes_between_members_as_percent_of_their_mean_size": 13.1}}}, {"quantity": "the change of work function, in eV", "methods_and_checks": ["Plane-wave PAW DFT in VASP 6.6.1, at 0 K with no vibrations. rev-vdW-DF2 relaxed the structures, and r²SCAN+rVV10, optB88-vdW and BEEF-vdW are single points on those. This slab is thin: in single points with six more planes, two layers bound about 0.05 eV (2 to 5%) more weakly, and their changes of work function were up to 0.1 eV more negative, which is a third of the smaller. These calculations missed our marks against measured monolayers, as their changes of work function are off by 69 to 87%, mostly too negative, and their energies are unchecked. A second, harder search of 55 random layers found a packing over 0.1 eV lower for 3 of them, by up to 0.3 eV (16%). It moved their changes of work function, which depend strongly on the packing, by about 0.14 eV (12%) on average, and by up to 1.6 eV."], "members": [{"member": "R–COOH → RCOO* + ½ H₂", "rev-vdW-DF2": 0.86, "r²SCAN+rVV10": 0.87, "optB88-vdW": 0.84, "BEEF-vdW": 0.99}, {"member": "R–NH₂ → RNH₂*", "rev-vdW-DF2": -1.02, "r²SCAN+rVV10": -1.04, "optB88-vdW": -1.02, "BEEF-vdW": -0.94}, {"member": "R–PO(OH)₂ → RPO₃H* + ½ H₂", "rev-vdW-DF2": 0.1, "r²SCAN+rVV10": 0.12, "optB88-vdW": 0.12, "BEEF-vdW": 0.26}, {"member": "R–SH → RS* + ½ H₂", "rev-vdW-DF2": 0.25, "r²SCAN+rVV10": 0.32, "optB88-vdW": 0.28, "BEEF-vdW": 0.4}], "agreement": {"margin": 0.3, "all methods": {"on_each_member's_sign": {"agree": 2, "disagree": 0, "too_close_to_tell": 2}, "on_each_pair's_order": {"agree": 5, "disagree": 0, "too_close_to_tell": 1}}, "r²SCAN+rVV10 against rev-vdW-DF2": {"on_each_member's_sign": {"agree": 2, "disagree": 0, "too_close_to_tell": 2}, "on_each_pair's_order": {"agree": 5, "disagree": 0, "too_close_to_tell": 1}, "mean_difference": 0.02, "mean_absolute_difference_as_percent_of_the_mean_size": 5.4, "mean_absolute_difference_in_changes_between_members_as_percent_of_their_mean_size": 4.8}, "optB88-vdW against rev-vdW-DF2": {"on_each_member's_sign": {"agree": 2, "disagree": 0, "too_close_to_tell": 2}, "on_each_pair's_order": {"agree": 5, "disagree": 0, "too_close_to_tell": 1}, "mean_difference": 0.0075, "mean_absolute_difference_as_percent_of_the_mean_size": 3.1, "mean_absolute_difference_in_changes_between_members_as_percent_of_their_mean_size": 2.9}, "BEEF-vdW against rev-vdW-DF2": {"on_each_member's_sign": {"agree": 2, "disagree": 0, "too_close_to_tell": 2}, "on_each_pair's_order": {"agree": 5, "disagree": 0, "too_close_to_tell": 1}, "mean_difference": 0.13, "mean_absolute_difference_as_percent_of_the_mean_size": 23.3, "mean_absolute_difference_in_changes_between_members_as_percent_of_their_mean_size": 4.5}}}]}